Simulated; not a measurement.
{"formula": "Sc2Ni12As7", "space_group": "P-6", "property": "Bader charges", "method": {"name": "r²SCAN, with Bader's analysis of the density", "program": "our DFT code", "known_error": "In our tests on over 100 crystals, our DFT code's and VASP's mean charges of an element differed by 0.01 e in the median, and by about 0.3 e at most, in perchlorates, where our DFT code's match a calculation with all the electrons."}, "notes": ["Sites are numbered by element in the order of the structure's list, and are given only where an element's atoms differ by 0.05 e or more.", "A Bader charge is not an oxidation state: in a salt it's usually smaller, and in an alloy it also counts how the atoms share the space.", "Our own script averages the atoms' charges, and gives any maximum of the density on a bond between two like atoms of a non-metal or metalloid to those atoms.", "Electrons between the atoms, as in an electride, count as an atom's unless the density has a maximum there."], "values": {"mean_charges_e": {"Sc": 1.6, "Ni": 0.05, "As": -0.54}, "charges_of_unlike_sites_e": {"Ni1": -0.06, "Ni2": 0.03, "Ni3": -0.04, "Ni4": 0.25, "As1": -0.28, "As2": -0.57, "As3": -0.59}, "mean_basin_volumes_Å3": {"Sc": 11.1, "Ni": 11.4, "As": 16.5}}, "structure": {"cell": {"a": 9.255, "c": 3.708}, "sites": [["Sc", "1a", 0, 0, 0], ["Sc", "1d", "1/3", "2/3", 0.5], ["Ni", "3j", 0.1042, 0.3921, 0], ["Ni", "3j", 0.3869, 0.2082, 0], ["Ni", "3k", 0.046, 0.7622, 0.5], ["Ni", "3k", 0.5451, 0.117, 0.5], ["As", "1e", "2/3", "1/3", 0], ["As", "3j", 0.0773, 0.6222, 0], ["As", "3k", 0.253, 0.0369, 0.5]], "relaxed_in": "r²SCAN", "starting_structure": "a guess, made by putting other elements into another crystal's structure, and relaxing or resizing it with learned potentials"}, "ground_state": {"method": "r²SCAN", "program": "our DFT code", "energy_above_hull_meV_per_atom": 0, "magnetic_order": "none"}, "run_times": {"this_property": ["Our DFT code, r²SCAN single point with Bader charges (21 atoms, 351 k-points): 65 s on 16 vCPUs (Intel Xeon)."]}}